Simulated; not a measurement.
{"formula": "Sr3LaRhO6", "space_group": "R-3c", "property": "surface energy and band edges", "of": {"face": "(0 2 -2 1)", "terminations": ["O (out of SrLaO2), with Sr2Rh at 1.06 Å beneath it as cut", "O, with O at 0.32 Å, SrLaO (out of SrLaO2) at 0.67 Å and O at 1.06 Å beneath it as cut"]}, "method": {"name": "r²SCAN on a slab", "program": "dft"}, "notes": ["The cut isn't flat, but goes round some atoms.", "The cut breaks 24.5 Sr–O (2.60 to 2.75 Å), 2.5 Rh–O (2.10 Å) and 1.2 La–O (2.41 Å) bonds per nm², for the two new faces together.", "The slab's two sides differ, so its energy and stress are their means, and any pair of numbers is in the order of the terminations.", "The slab is bare and stoichiometric. A learned potential (PET-OMat) chose its cut.", "The remaining notes are on the crystal's structure and ground state.", "In our tests on compounds of Rh, Ir, Pd, Pt or Au with oxygen or a halogen, the gap in r²SCAN was typically 30 to 50% narrower than HSE06's, which may itself be too wide."], "caution": "Some of these results are doubtful; see the notes after them.", "values": {"mean_surface_energy_J_per_m2": null, "ionisation_energy_eV": null, "electron_affinity_eV": null}, "structure": {"cell": {"a": 9.831, "c": 11.695}, "sites": [["Sr", "18e", 0.3714, 0, 0.25], ["La", "6a", 0, 0, 0.25], ["Rh", "6b", 0, 0, 0], ["O", "36f", 0.0263, 0.1853, 0.395]], "relaxed_in": "r²SCAN", "starting_structure": "a guess, made by putting other elements into another crystal's structure, and relaxing or resizing it with learned potentials", "slab": {"atoms": 110, "thickness_A": 20.0, "surface_cell": {"a": 9.64, "b": 9.64, "gamma": 118.7}}}, "ground_state": {"method": "r²SCAN", "program": "dft", "energy_above_hull_meV_per_atom": 0, "magnetic_order": "none"}, "notes_on_the_results": {"notes": ["As cut, the slab has an electric field inside, from a polar cut or from charge that passes between its sides, and it wasn't relaxed. Another termination of this face needn't have one. Such a field tilts a slab's levels, and makes its energy depend on its thickness. So its figures are unreliable, and none is given as a value."], "on_the_method": {"known_error": "None applies, since it gives no value."}}, "run_times": {"this_property": ["The learned potential PET-OMat, first guess at the structure, which DFT may not use (22 atoms): 10 s on 4 vCPUs (Intel Xeon).", "The learned potential PET-OMat, screening and relaxations of candidate slabs, 5 runs: from 53 s (at most 128 atoms, 1 face) to 5.1 min (at most 128 atoms, 12 faces) on 16 vCPUs, summing to 12 min.", "r²SCAN relaxation in a fixed cell, 6 runs (cell with vacuum): from 34 s (66 atoms, 6 k-points, 5 steps) to 3.8 min (132 atoms, 9 k-points, 7 steps) on 16 vCPUs, summing to 10 min.", "r²SCAN single point, 18 runs: from 16 s (44 atoms, 45 k-points) to 9.2 min (110 atoms, 36 k-points, cell with vacuum) on 16 vCPUs (Intel Xeon), summing to 42 min.", "r²SCAN single point, 4 runs (22 atoms): from 16 s (54 k-points) to 69 s (105 k-points) on 4 vCPUs (Intel Xeon), summing to 2.3 min.", "r²SCAN single point with band energies, 3 runs (cell with vacuum): from 2.4 min (110 atoms, 9 k-points, bands at 17 k-points) to 3.4 min (132 atoms, 9 k-points, bands at 14 k-points) on 16 vCPUs (Intel Xeon), summing to 8.6 min.", "r²SCAN single point with band energies, 2 runs (22 atoms, bands at 1 k-point): 16 s (3×3×3 k-mesh) and 19 s (32 k-points) on 4 vCPUs (Intel Xeon).", "HSE06 single point with band energies (22 atoms, 32 k-points, bands at 1 k-point): 45 s on 16 vCPUs (AMD EPYC).", "HSE06 single point, 3 runs (cell with vacuum): from 2.6 min (66 atoms, 4 k-points) to 8.3 min (88 atoms, 4 k-points) on 16 vCPUs (Intel Xeon), summing to 15 min.", "Together these used 24 vCPU-hours.", "These runs were for 6 cuts of its faces together."]}}